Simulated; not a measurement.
{"material": "Pm-3m KZnF₃(110) on Pnma LaInO₃(100)", "family": "junctions of semiconductors and insulators", "design": {"substrate": "LaInO3", "film": "KZnF3", "fit": 1}, "method": "One abrupt interface between two stoichiometric slabs in vacuum, at 0 K, with the film strained to the substrate. Indices are on the axes of each space group's standard setting. Each crystal was relaxed beforehand in r²SCAN+rVV10 in VASP. The learned potential PET-MAD ranked its faces and endings, and with D3 chose the arrangement, and but for magnetic metals and some other magnets set the film's thinning and inner displacements and each slab's far face, which DFT holds as they are. r²SCAN+rVV10 in our DFT code (PAW, 480 eV, dipole correction) relaxed up to 6 Å on each side of the interface, and the same atoms of each slab alone, for up to three pairs of endings. The values are those of the pair with the highest work of separation less the cost of its two cuts, which is the potential's less what the bare slabs gain in DFT. Band edges are those of the unstrained bulk crystals in HSE06, plus any spin–orbit shift from r²SCAN in VASP, lined up by the atoms' potentials in each slab's middle, and followed to the interface along any field there.", "check_against_measurements": {"summary": "The valence offsets were compared with published measurements on 103 pairs, whatever face was measured, and the conduction offsets on 40, many of them derived from measured gaps. They were 0.91 and 0.93 eV off (root mean square). Half of the valence offsets were within 0.38 eV, but 19 missed by over 1 eV, and the worst by 3.9 eV. Sorted afterwards, those with a face that is said to be made neutral by a partly filled plane, or with a warning of a field, did no better than predicting no change, and those with a gap of over 6 eV were about 1.2 eV off. The work and the dipole are unchecked. About a fifth of the library was added after this comparison: most of its magnets, ordered alloys and semimetals, every crystal of over 24 atoms, and those with Pr, Nd or a noble gas.", "properties": {"valence offset": {"bar": "missed, with a mean error in a change of 0.92 eV, against a bar of 0.35 and 1.76 for predicting no change", "least_change_taken_as_resolved": "0.95 eV"}, "conduction offset": {"bar": "missed, with a mean error in a change of 0.70 eV, against a bar of 0.35 and 1.42 for predicting no change", "least_change_taken_as_resolved": "0.95 eV"}}}, "warnings": ["Nothing tests how far the two crystals would react in time, or whether this interface could be grown. Other faces, endings or oxygen contents can give very different values."], "caution": "Some of these results are doubtful; see the notes after them.", "substrate": {"formula": "LaInO3", "space_group": "Pnma", "lattice_lengths_A": [5.941, 8.227, 5.723], "face": "(100)", "cells_in_the_ending": 1, "outer_planes_before_relaxing": "O₂, LaO at 0.9 Å, In₂O at 1.3 Å, La at 1.5 Å", "on_the_relaxed_bare_face": "each element's outermost atom lies at a depth of 0.0 Å for O, 0.7 Å for La and 0.9 Å for In", "hse06_gap_eV": 4.35, "r2scan_rvv10_gap_without_spin_orbit_coupling_eV": 3.51, "spin_orbit_coupling_included": true, "bare_ionisation_energy_eV": 6.87, "bare_electron_affinity_eV": 2.52}, "film": {"formula": "KZnF3", "space_group": "Pm-3m", "lattice_lengths_A": [4.034, 4.034, 4.034], "face": "(110)", "cells_in_the_ending": 1, "outer_planes_before_relaxing": "F, KZnF at 1.4 Å, F₂ at 2.9 Å (the cut goes through a plane of F₂, and leaves it partly filled, with F)", "on_the_relaxed_bare_face": "each element's outermost atom lies at a depth of 0.0 Å for F, 1.0 Å for K and 1.2 Å for Zn", "note": "The lattice lengths are the unstrained crystal's, and the bare levels the strained film's.", "hse06_gap_eV": 6.38, "r2scan_rvv10_gap_without_spin_orbit_coupling_eV": 4.61, "spin_orbit_coupling_included": true, "bare_ionisation_energy_eV": 9.08, "bare_electron_affinity_eV": 2.7}, "fit": "2 cells of KZnF₃(110) on 1 of LaInO₃(100), with [1-10] along [001], in 47.1 Å² and 140 atoms; the film is strained by +2.0% and +0.3% in the plane and −0.8% along its normal", "values": {"valence_offset_eV": -1.7, "conduction_offset_eV": 0.33, "work_of_separation_J_per_m2": 2.01, "shortest_distance_across_A": 1.94, "interface_dipole_eV": 0.5, "alignment": "straddling (type I), with the lower conduction edge in LaInO₃ and the higher valence edge in LaInO₃"}, "standard_errors": {}, "definitions": {"valence_offset_eV": "The film's valence edge less the substrate's.", "conduction_offset_eV": "The film's conduction edge less the substrate's.", "work_of_separation_J_per_m2": "The energy to part the interface into two relaxed slabs, with the film still strained.", "shortest_distance_across_A": "The shortest distance between an atom of the substrate and one of the film.", "interface_dipole_eV": "How far joining raises the film's levels against the substrate's, from where a common vacuum level puts them."}, "search": ["the learned potential PET-MAD, with D3's dispersion, relaxed 32 placings, and has a work of separation of 2.03 J/m² for this one", "LaInO₃ ends, before relaxing and in one cell of its face, in O₂, LaO at 0.9 Å, In₂O at 1.3 Å, La at 1.5 Å", "KZnF₃ ends, before relaxing and in one cell of its face, in F, KZnF at 1.4 Å, F₂ at 2.9 Å (the cut goes through a plane of F₂, and leaves it partly filled, with F)"], "other_endings": [], "bonding": "shortest distance across 1.94 Å (Zn–O, the film's atom first); contacts within 1.17 times their covalent radii and 0.7 Å of both atoms' shortest: Zn–O 4.2 per nm² at 1.94 Å, F–In 4.2 per nm² at 2.19 Å, F–La 6.4 per nm² at 2.59–2.64 Å, K–O 2.1 per nm² at 2.75 Å", "structure": {"cell_A": [[5.723, 0.0, 0.0], [0.0, 8.227, 0.0], [0.0, 0.0, 53.76]], "symbols": "O O La O In In O La O O O O La O In In O La O O O O La O In In O La O O O O La O In In O La O O O O La O In In O La O O O O La O In In O La O O O O La O In In O La O O F K Zn F F F K Zn F F F K Zn F F F K Zn F F F K Zn F F F K Zn F F F K Zn F F F K Zn F F F K Zn F F F K Zn F F F K Zn F F F K Zn F F F K Zn F F F K Zn F F", "substrate_atoms": 70, "positions_from_the_learned_potential_A": [[3.78, 3.97, 7.04], [3.78, 0.14, 7.05], [3.01, 6.17, 7.71], [0.65, 2.06, 7.64], [5.64, 0.11, 7.99], [5.64, 4.0, 7.99], [5.31, 6.17, 8.08], [2.93, 2.06, 8.11], [1.69, 4.6, 9.05], [1.69, 7.74, 9.05], [4.66, 3.68, 9.84], [4.66, 0.43, 9.84], [0.12, 6.17, 10.53], [2.22, 2.06, 10.57], [2.84, 0.02, 10.87], [2.84, 4.09, 10.87], [3.46, 6.17, 11.04], [5.64, 2.06, 11.25], [1.12, 4.61, 12.07], [1.12, 7.73, 12.07], [3.98, 3.62, 12.68], [3.98, 0.5, 12.68], [2.77, 6.17, 13.55], [0.65, 2.06, 13.59], [0.0, 0.0, 13.86], [0.0, 4.11, 13.86], [5.07, 6.17, 14.13], [2.95, 2.06, 14.18], [1.74, 4.61, 15.04], [1.74, 7.73, 15.04], [4.6, 3.62, 15.65], [4.6, 0.5, 15.65], [0.09, 6.17, 16.52], [2.21, 2.06, 16.56], [2.86, 0.0, 16.83], [2.86, 4.11, 16.83], [3.52, 6.17, 17.1], [5.63, 2.06, 17.15], [1.12, 4.61, 18.01], [1.12, 7.73, 18.01], [3.98, 3.62, 18.63], [3.98, 0.5, 18.63], [2.77, 6.17, 19.49], [0.65, 2.06, 19.53], [0.0, 0.0, 19.8], [0.0, 4.11, 19.8], [5.07, 6.17, 20.07], [2.95, 2.06, 20.12], [1.74, 4.61, 20.98], [1.74, 7.73, 20.98], [4.59, 3.62, 21.57], [4.59, 0.5, 21.57], [0.08, 6.17, 22.46], [2.22, 2.06, 22.51], [2.87, 8.22, 22.77], [2.87, 4.12, 22.77], [3.51, 6.17, 23.07], [5.61, 2.06, 23.1], [1.12, 4.59, 23.9], [1.12, 7.74, 23.91], [4.0, 3.61, 24.53], [4.0, 0.51, 24.53], [2.78, 6.17, 25.51], [0.54, 2.06, 25.48], [0.02, 8.17, 25.69], [0.02, 4.17, 25.69], [5.06, 6.17, 25.92], [2.85, 2.06, 25.99], [1.82, 4.34, 26.8], [1.82, 8.0, 26.8], [4.03, 0.0, 46.72], [5.26, 6.17, 45.65], [2.63, 8.23, 45.49], [2.36, 6.17, 45.51], [1.02, 0.0, 44.34], [3.9, 8.23, 43.96], [2.59, 6.17, 42.7], [5.48, 0.0, 42.74], [5.51, 6.17, 42.73], [4.06, 0.0, 41.32], [1.19, 0.0, 41.32], [5.49, 6.17, 39.9], [2.63, 0.0, 39.9], [2.63, 6.17, 39.9], [1.19, 0.0, 38.49], [4.06, 0.0, 38.49], [2.63, 6.17, 37.07], [5.49, 0.0, 37.07], [5.49, 6.17, 37.07], [4.06, 0.0, 35.66], [1.19, 0.0, 35.66], [5.49, 6.17, 34.24], [2.63, 0.0, 34.24], [2.63, 6.17, 34.24], [1.19, 0.0, 32.83], [4.06, 0.0, 32.83], [2.65, 6.17, 31.46], [5.48, 8.22, 31.43], [5.46, 6.17, 31.4], [4.02, 0.08, 30.02], [1.18, 8.16, 29.96], [5.6, 6.17, 28.66], [2.65, 8.16, 28.55], [2.98, 6.17, 28.61], [4.42, 0.46, 27.34], [4.03, 4.12, 46.72], [5.26, 2.06, 45.65], [2.63, 4.11, 45.49], [2.36, 2.05, 45.51], [1.02, 4.12, 44.34], [3.9, 4.11, 43.96], [2.59, 2.06, 42.7], [5.48, 4.11, 42.74], [5.51, 2.06, 42.73], [4.06, 4.11, 41.32], [1.19, 4.11, 41.32], [5.49, 2.06, 39.9], [2.63, 4.11, 39.9], [2.63, 2.06, 39.9], [1.19, 4.11, 38.49], [4.06, 4.11, 38.49], [2.63, 2.06, 37.07], [5.49, 4.11, 37.07], [5.49, 2.06, 37.07], [4.06, 4.11, 35.66], [1.19, 4.11, 35.66], [5.49, 2.06, 34.24], [2.63, 4.11, 34.24], [2.63, 2.06, 34.24], [1.19, 4.11, 32.83], [4.06, 4.11, 32.83], [2.64, 2.06, 31.47], [5.48, 4.12, 31.43], [5.54, 2.06, 31.46], [4.01, 4.04, 30.02], [1.18, 4.18, 29.95], [5.61, 2.06, 28.88], [2.65, 4.18, 28.55], [2.53, 2.06, 28.53], [4.42, 3.66, 27.34]], "relaxed_positions_A": [[3.78, 3.97, 7.04], [3.78, 0.14, 7.05], [3.01, 6.17, 7.71], [0.65, 2.06, 7.64], [5.64, 0.11, 7.99], [5.64, 4.0, 7.99], [5.31, 6.17, 8.08], [2.93, 2.06, 8.11], [1.69, 4.6, 9.05], [1.69, 7.74, 9.05], [4.66, 3.68, 9.84], [4.66, 0.43, 9.84], [0.12, 6.17, 10.53], [2.22, 2.06, 10.57], [2.84, 0.02, 10.87], [2.84, 4.09, 10.87], [3.46, 6.17, 11.04], [5.64, 2.06, 11.25], [1.12, 4.61, 12.07], [1.12, 7.73, 12.07], [3.98, 3.62, 12.68], [3.98, 0.5, 12.68], [2.77, 6.17, 13.55], [0.65, 2.06, 13.59], [0.0, 0.0, 13.86], [0.0, 4.11, 13.86], [5.07, 6.17, 14.13], [2.95, 2.06, 14.18], [1.74, 4.61, 15.04], [1.74, 7.73, 15.04], [4.6, 3.62, 15.65], [4.6, 0.5, 15.65], [0.09, 6.17, 16.52], [2.21, 2.06, 16.56], [2.86, 0.0, 16.83], [2.86, 4.11, 16.83], [3.52, 6.17, 17.1], [5.63, 2.06, 17.15], [1.12, 4.61, 18.01], [1.12, 7.73, 18.01], [3.98, 3.62, 18.63], [3.98, 0.5, 18.63], [2.77, 6.17, 19.49], [0.65, 2.06, 19.53], [0.0, 0.0, 19.8], [0.0, 4.11, 19.8], [5.07, 6.17, 20.07], [2.95, 2.06, 20.12], [1.74, 4.61, 20.98], [1.74, 7.73, 20.98], [4.6, 3.62, 21.58], [4.6, 0.49, 21.58], [0.08, 6.17, 22.45], [2.22, 2.06, 22.55], [2.87, 8.22, 22.77], [2.87, 4.13, 22.77], [3.51, 6.17, 23.08], [5.62, 2.06, 23.09], [1.12, 4.6, 23.92], [1.12, 7.74, 23.93], [3.99, 3.62, 24.55], [3.99, 0.5, 24.55], [2.77, 6.17, 25.49], [0.53, 2.06, 25.51], [0.01, 8.17, 25.7], [0.01, 4.17, 25.7], [5.05, 6.17, 25.95], [2.84, 2.06, 25.98], [1.81, 4.36, 26.82], [1.81, 7.99, 26.82], [4.05, 0.0, 46.72], [5.28, 6.17, 45.65], [2.65, 8.23, 45.49], [2.38, 6.17, 45.52], [1.04, 0.0, 44.35], [3.92, 8.23, 43.96], [2.6, 6.17, 42.71], [5.5, 0.0, 42.75], [5.53, 6.17, 42.74], [4.07, 0.0, 41.32], [1.21, 0.0, 41.32], [5.5, 6.17, 39.91], [2.64, 0.0, 39.91], [2.64, 6.17, 39.91], [1.21, 0.0, 38.49], [4.07, 0.0, 38.49], [2.64, 6.17, 37.08], [5.5, 0.0, 37.08], [5.5, 6.17, 37.08], [4.07, 0.0, 35.66], [1.21, 0.0, 35.66], [5.5, 6.17, 34.25], [2.64, 0.0, 34.25], [2.64, 6.17, 34.25], [1.21, 0.0, 32.83], [4.07, 0.0, 32.83], [2.66, 6.17, 31.43], [5.5, 8.22, 31.42], [5.48, 6.17, 31.43], [4.03, 0.09, 30.05], [1.2, 8.16, 29.97], [5.63, 6.17, 28.64], [2.68, 8.16, 28.54], [2.99, 6.17, 28.7], [4.41, 0.45, 27.37], [4.05, 4.12, 46.72], [5.28, 2.06, 45.65], [2.65, 4.11, 45.49], [2.38, 2.05, 45.52], [1.04, 4.12, 44.35], [3.92, 4.11, 43.96], [2.6, 2.06, 42.71], [5.5, 4.12, 42.75], [5.53, 2.06, 42.74], [4.07, 4.11, 41.32], [1.21, 4.11, 41.32], [5.5, 2.06, 39.91], [2.64, 4.11, 39.91], [2.64, 2.06, 39.91], [1.21, 4.11, 38.49], [4.07, 4.11, 38.49], [2.64, 2.06, 37.08], [5.5, 4.11, 37.08], [5.5, 2.06, 37.08], [4.07, 4.11, 35.66], [1.21, 4.11, 35.66], [5.5, 2.06, 34.25], [2.64, 4.11, 34.25], [2.64, 2.06, 34.25], [1.21, 4.11, 32.83], [4.07, 4.11, 32.83], [2.66, 2.06, 31.43], [5.5, 4.12, 31.42], [5.56, 2.06, 31.48], [4.03, 4.02, 30.05], [1.2, 4.18, 29.97], [5.64, 2.06, 28.86], [2.68, 4.18, 28.54], [2.54, 2.06, 28.55], [4.41, 3.67, 27.37]], "largest_force_eV_per_A": 0.035}, "notes_on_the_results": {"warnings": ["KZnF₃'s bare levels, and so the dipole, are those of its partly filled plane, and may be far from a real surface's. So may the line-up, where the crystals hardly bond."]}, "run_times": ["structure search with the learned potential PET-MAD and D3 (140 atoms): 588 s on 16 vCPUs (AMD EPYC).", "r²SCAN+rVV10 potentials and edges of a bulk crystal in our DFT code, 2 runs (5 to 20 atoms): 6 to 13 s each on 16 vCPUs (AMD EPYC).", "HSE06 band edges of a bulk crystal in our DFT code (20 atoms): 16 s on 60 vCPUs (AMD EPYC).", "HSE06 band edges of a bulk crystal in our DFT code (5 atoms): 7 s on 16 vCPUs (AMD EPYC).", "r²SCAN+rVV10 relaxation of a slab in our DFT code, 3 runs (70 to 140 atoms): 57 to 504 s each on 16 vCPUs (AMD EPYC).", "r²SCAN+rVV10 single point of a slab in our DFT code, 3 runs (70 to 140 atoms): 36 to 170 s each on 16 vCPUs (AMD EPYC)."]}